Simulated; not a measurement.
{"material": "amorphous Si₅₃Al₃₉Ti₈ oxide", "family": "silicate, aluminate and oxynitride glasses", "design": {"Al": 39, "Mg": 0, "Sr": 0, "La": 0, "Y": 0, "Sc": 0, "Ta": 0, "Ti": 8, "nitrogen": 0}, "nominal_atomic_percent": {"Si": 18.89, "Al": 13.9, "Ti": 2.85, "O": 64.35}, "method": "One small cell of this glass, which a learned potential quenched from the melt. r²SCAN in the DFT code relaxed the atoms without spin, in a cell whose volume the potential had set, and HSE06 was run on the result. A gap lies between a cell's highest filled and lowest empty levels at Γ, so tail and defect states count. The formation energy is from the elements' crystals and O₂ and N₂ molecules, with no correction. The quench is many orders of magnitude faster than any real melt's, and the glass has no hydrogen or pores, so a deposited film may be denser or lighter. This composition may crystallise or unmix when it is really melted.", "check_against_measurements": "None of these values has been checked against measurements.", "atoms_in_the_cell": {"Al": 12, "O": 52, "Si": 15, "Ti": 2}, "shows_crystalline_order": false, "formation_energy_ev_per_atom": -2.978, "r2scan_gap_ev": 3.977, "hse06_gap_ev": 5.349, "relaxation": {"converged": true, "steps": 5, "energy_change_ev": -0.098, "largest_force_left_ev_per_angstrom": 0.044}, "structure_from_the_learned_potential": {"cubic_cell_side_angstrom": 10.441, "positions_angstrom": {"Al": [[8.279, 8.576, 0.077], [5.899, 8.972, 5.073], [0.999, 7.588, 6.502], [4.231, 4.705, 4.794], [3.167, 2.515, 5.998], [6.429, 2.555, 10.247], [4.477, 3.752, 7.958], [6.143, 3.953, 3.207], [4.856, 8.44, 2.626], [2.994, 3.034, 2.898], [6.084, 8.928, 7.926], [7.089, 6.259, 3.933]], "O": [[4.423, 4.1, 3.027], [8.749, 6.361, 4.351], [8.728, 1.469, 5.124], [4.545, 3.669, 6.218], [4.244, 9.042, 4.232], [6.223, 1.385, 5.974], [8.357, 6.566, 0.428], [5.769, 2.64, 8.478], [8.102, 2.092, 7.595], [6.229, 7.763, 3.74], [4.666, 5.158, 8.839], [5.658, 6.508, 0.513], [6.908, 4.213, 0.031], [3.219, 10.002, 8.24], [2.647, 3.408, 4.61], [4.892, 9.228, 6.547], [9.237, 8.855, 3.773], [1.666, 6.758, 7.865], [7.068, 5.279, 2.369], [9.399, 9.903, 0.17], [0.842, 7.289, 4.672], [3.192, 0.82, 5.942], [9.781, 7.783, 6.901], [3.487, 1.403, 2.628], [7.851, 1.627, 0.021], [10.273, 6.985, 2.25], [7.91, 8.496, 8.766], [2.269, 8.775, 6.047], [6.807, 2.427, 3.537], [3.493, 6.258, 5.094], [1.793, 3.549, 1.784], [9.841, 4.538, 1.286], [2.855, 2.914, 7.789], [7.214, 8.636, 6.421], [0.45, 6.461, 10.198], [9.286, 10.271, 7.115], [1.129, 0.84, 9.088], [5.046, 9.839, 1.667], [10.276, 1.915, 1.024], [6.074, 5.042, 4.644], [6.327, 0.153, 8.337], [3.391, 7.443, 2.547], [0.167, 2.218, 6.887], [5.211, 7.756, 8.775], [6.964, 10.205, 4.101], [0.769, 3.622, 9.73], [1.463, 8.74, 9.674], [8.612, 0.585, 2.385], [3.115, 6.761, 10.12], [5.077, 1.901, 0.631], [7.529, 8.715, 1.683], [2.998, 0.231, 0.33]], "Si": [[4.192, 0.737, 1.336], [1.707, 7.146, 9.424], [6.971, 5.607, 0.756], [9.88, 7.343, 3.795], [8.079, 9.614, 2.906], [9.025, 0.905, 0.82], [8.631, 8.793, 7.285], [0.492, 3.365, 0.895], [9.917, 6.098, 0.957], [2.213, 10.141, 9.496], [3.368, 9.844, 6.644], [6.583, 1.516, 7.577], [7.183, 1.362, 4.642], [4.643, 6.545, 9.62], [9.241, 1.388, 6.668]], "Ti": [[1.16, 2.477, 8.411], [2.878, 7.679, 4.258]]}}, "structure_relaxed_by_dft": {"cubic_cell_side_angstrom": 10.441, "positions_angstrom": {"Al": [[8.28, 8.581, 0.068], [5.873, 8.984, 5.078], [0.996, 7.609, 6.514], [4.209, 4.695, 4.768], [3.147, 2.519, 5.984], [6.439, 2.537, 10.245], [4.481, 3.753, 7.943], [6.131, 3.955, 3.2], [4.834, 8.465, 2.646], [2.982, 3.004, 2.9], [6.068, 8.938, 7.924], [7.081, 6.26, 3.948]], "O": [[4.417, 4.079, 3.021], [8.736, 6.349, 4.377], [8.726, 1.49, 5.124], [4.536, 3.662, 6.203], [4.232, 9.059, 4.236], [6.229, 1.375, 5.961], [8.374, 6.553, 0.414], [5.764, 2.629, 8.472], [8.095, 2.097, 7.59], [6.215, 7.759, 3.756], [4.661, 5.153, 8.838], [5.676, 6.503, 0.486], [6.92, 4.196, 0.046], [3.229, 10.007, 8.241], [2.64, 3.43, 4.605], [4.886, 9.242, 6.554], [9.229, 8.838, 3.782], [1.679, 6.79, 7.88], [7.056, 5.293, 2.369], [9.394, 9.899, 0.158], [0.828, 7.284, 4.681], [3.186, 0.826, 5.935], [9.771, 7.785, 6.91], [3.51, 1.384, 2.653], [7.857, 1.611, 0.028], [10.252, 6.965, 2.271], [7.896, 8.502, 8.761], [2.263, 8.785, 6.051], [6.785, 2.421, 3.523], [3.486, 6.265, 5.08], [1.801, 3.536, 1.767], [9.849, 4.522, 1.265], [2.856, 2.91, 7.781], [7.202, 8.643, 6.419], [0.468, 6.481, 10.216], [9.267, 10.278, 7.108], [1.156, 0.861, 9.097], [5.06, 9.837, 1.66], [10.299, 1.887, 1.02], [6.06, 5.038, 4.636], [6.33, 0.16, 8.339], [3.396, 7.432, 2.582], [0.161, 2.212, 6.885], [5.193, 7.757, 8.761], [6.961, 10.204, 4.085], [0.781, 3.595, 9.721], [1.473, 8.764, 9.69], [8.615, 0.577, 2.38], [3.124, 6.784, 10.134], [5.092, 1.914, 0.655], [7.557, 8.699, 1.678], [3.026, 0.247, 0.34]], "Si": [[4.215, 0.747, 1.355], [1.718, 7.179, 9.437], [6.987, 5.595, 0.753], [9.864, 7.327, 3.817], [8.092, 9.602, 2.906], [9.038, 0.895, 0.819], [8.623, 8.796, 7.28], [0.502, 3.348, 0.885], [9.931, 6.09, 0.962], [2.248, 10.16, 9.509], [3.357, 9.849, 6.639], [6.582, 1.513, 7.567], [7.19, 1.366, 4.624], [4.639, 6.547, 9.616], [9.231, 1.398, 6.668]], "Ti": [[1.176, 2.472, 8.399], [2.858, 7.675, 4.251]]}}, "run_times": ["a learned potential's quench at 7 K/ps in LAMMPS, 4 melts to a run, 4 runs (401 atoms): 2,670 to 2,719 s each on 4 vCPUs (Intel Xeon).", "a learned potential's quench of 6 small cells in LAMMPS (81 atoms): 213 s on 4 vCPUs (AMD EPYC).", "r²SCAN relaxation, 6 runs (76 to 81 atoms): 21 to 84 s each on 16 vCPUs (AMD EPYC, Intel Xeon).", "r²SCAN single point, 6 runs (76 to 81 atoms): 6 to 17 s each on 16 vCPUs (AMD EPYC, Intel Xeon).", "HSE06 single point, 6 runs (76 to 81 atoms): 15 to 33 s each on 16 vCPUs (AMD EPYC, Intel Xeon)."]}